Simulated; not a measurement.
{"formula": "Y4SnSb2", "space_group": "I-42d", "property": "magnetic ordering temperature, exchange couplings and magnons", "method": {"name": "r²SCAN linear response, with a classical Monte Carlo", "program": "The DFT code and UppASD 6.0.2"}, "notes": ["The spins are turned slightly, with all the electrons free to relax, and the energy is mapped on E = −Σ J e·e over pairs of unit vectors, so a positive J favours parallel spins.", "The Curie–Weiss temperature is much rougher than an ordering temperature, and can have the wrong sign where couplings compete.", "A coupling's neighbours are the number of such pairs that an atom of its first site has, on average.", "The values leave out spin–orbit coupling."], "caution": "Some of these results are doubtful; see the notes after them.", "structure": {"cell": {"a": 9.203, "c": 9.229}, "sites": [["Y", "16e", 0.0713, 0.1789, 0.3025], ["Sn", "4a", 0, 0, 0], ["Sb", "8d", 0.3765, 0.25, 0.125]], "relaxed_in": "r²SCAN+rVV10", "starting_structure": "a guess, made by putting other elements into another crystal's structure, and relaxing or resizing it with learned potentials"}, "values": {"curie_temperature_K": 333, "mean_field_temperature_K": 416, "curie_weiss_temperature_K": 416, "model_keeps_the_order": true, "magnon_bandwidth_meV": 655, "mean_spins_with_what_they_induce_μB": {"Y": 0.49}, "chief_couplings": [{"pair": "Y–Y", "distance_Å": 3.53, "neighbours": 1, "J_meV": 14.1}, {"pair": "Y–Y", "distance_Å": 3.55, "neighbours": 1, "J_meV": 22.1}, {"pair": "Y–Y", "distance_Å": 3.55, "neighbours": 1, "J_meV": 14.8}, {"pair": "Y–Y", "distance_Å": 3.99, "neighbours": 2, "J_meV": 2.2}, {"pair": "Y–Y", "distance_Å": 4.39, "neighbours": 4, "J_meV": 5.4}, {"pair": "Y–Y", "distance_Å": 4.42, "neighbours": 2, "J_meV": 5.0}, {"pair": "Y–Y", "distance_Å": 6.12, "neighbours": 2, "J_meV": 1.3}, {"pair": "Y–Y", "distance_Å": 6.12, "neighbours": 4, "J_meV": 0.9}, {"pair": "Y–Y", "distance_Å": 7.98, "neighbours": 2, "J_meV": 1.8}, {"pair": "Y–Y", "distance_Å": 7.98, "neighbours": 6, "J_meV": 0.3}]}, "ground_state": {"method": "r²SCAN+rVV10", "program": "dft", "energy_above_hull_meV_per_atom": 45, "magnetic_order": "ferromagnetic"}, "notes_on_the_results": {"notes": ["No d or f shell in it has a moment of over 0.25 μB, so the model takes the atoms with the largest moments for its spins. Such moments needn't act as rigid spins, so its temperatures may be far off.", "In this calculation it is a metal.", "All of one atom's couplings add up to: Y +107 meV. The model fades them out between 12 and 24 Å, and each sum is of the faded ones, though the chief couplings are given whole.", "In the model this order is stable against every small turn, so no spiral, canting or other order lies lower.", "Moments this small change their size as they turn, which the model leaves out, so the temperatures may be wrong by a factor of two or more.", "The magnons are from linear spin-wave theory without anisotropy, and the stiffness D of ħω = Dq² is 1270 meV Å². That is an exchange stiffness A of 5.1 pJ/m. But the long waves depend too much on distant couplings for that to be given as a value. The higher magnons would be broadened by the electrons' spin flips. The model holds these small moments at a fixed size, so its magnons may be far off.", "The response is on a k-mesh of 256 points, with a smearing of 0.1 eV.", "A metal's distant couplings converge slowly. In our test on 142 metals of up to 16 atoms, by the force theorem, a k-mesh 1.5 times as fine, with the couplings faded out by 36 Å, changed the mean-field temperature by a median 1%. It changed those stiffnesses and magnon speeds that we would give as values by a median 3%, and one in ten by over 14%, and it reversed the order's stability against small turns in 9 of the metals.", "The remaining notes are on the crystal's structure and ground state.", "DFT often gives a metal weak moments that the real one lacks, so this one's may not be real."]}, "run_times": {"this_property": ["r²SCAN single point (14 atoms, 32 k-points, spin-polarised, light settings): 15 s on 4 vCPUs (AMD EPYC).", "r²SCAN single point with exchange couplings (14 atoms, 256 k-points, spin-polarised): 25 min on 16 vCPUs (Intel Xeon).", "UppASD, classical Heisenberg Monte Carlo temperature scan with the model's ground state and spin waves (8 spins and 4,844 couplings per cell, supercells of some thousands of spins): 3.4 min on 4 vCPUs (AMD EPYC).", "Together these used 6.8 vCPU-hours."]}}